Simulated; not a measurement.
{"formula": "RaThAs2", "space_group": "R-3m", "property": "band gap", "method": {"name": "HSE06, without phonons or spin–orbit coupling, but for the values that name the coupling", "program": "dft", "known_error": "In our tests on 27 semiconductors to which it gave under 1 eV, HSE06 missed the measured gap by 0.2 eV on average."}, "notes": ["The change that spin–orbit coupling makes to the gap is from HSE06 made self-consistent with it.", "In our tests on 16 gaps under 4 eV, HSE06 with the coupling was 0.2 eV narrower than measured on average, and it can be 1 eV narrower in an ionic crystal.", "Coordinates of k are in the reciprocal axes of the conventional cell.", "The remaining notes are on the crystal's structure and ground state.", "Nearly all the compounds of Ra from which the hull is built are copies of like elements' compounds, so a missing competing phase is likelier than usual."], "structure": {"cell": {"a": 4.448, "c": 23.076}, "sites": [["Ra", "3a", 0, 0, 0], ["Th", "3b", 0, 0, 0.5], ["As", "6c", 0, 0, 0.2353]], "relaxed_in": "r²SCAN+rVV10", "starting_structure": "a guess, made by putting other elements into another crystal's structure, with its cell estimated from like compounds, by learned potentials and a fit to DFT's volumes"}, "values": {"band_gap_eV": 0.72, "gap_type": "indirect", "valence_top_at": "Γ", "conduction_bottom_at": "zone-boundary point k = (0, 0.5, 1)", "least_direct_gap_eV": 0.97, "least_direct_gap_at": "zone-boundary point k = (0, 0.5, 1)", "band_gap_with_spin_orbit_eV": 0.57, "least_direct_gap_with_spin_orbit_eV": 0.7}, "ground_state": {"method": "r²SCAN+rVV10", "program": "dft", "energy_above_hull_meV_per_atom": 0, "band_gap_eV": 0.6, "band_gap_with_spin_orbit_eV": 0.48, "magnetic_order": "none"}, "run_times": {"this_property": ["HSE06 single point with band energies (4 atoms, 108 k-points, bands at 2 k-points): 18 s on 16 vCPUs (Intel Xeon).", "HSE06 single point (4 atoms, 32 k-points): 9 s on 16 vCPUs (Intel Xeon).", "HSE06+SOC single point (4 atoms, 32 k-points): 1.9 min on 16 vCPUs (Intel Xeon).", "Together these used 38 vCPU-minutes."]}}